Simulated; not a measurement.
{"formula": "La6PdCl11", "space_group": "C2/m", "property": "magnetic ground state among collinear orders", "method": {"name": "r²SCAN+rVV10", "program": "dft", "known_error": "On insulators without a U in our tests, it told rightly whether a magnet has a net moment or is an antiferromagnet in 124 of 135, missed measured ordered moments by 0.4 μB on average, and gave an order to 9 of 22 that really have none. Its competing phases and elements may have used any of our builds. Put on one zero, their energies agreed within 0.13 meV per atom in nine of ten, but about one magnetic run in fifty ended in another state."}, "notes": ["The moments are spins alone, and a site's is that within a sphere whose radius is about 0.4 of its atom's shortest bond.", "A label such as La1 counts that element's sites, in the structure's order."], "caution": "Some of these results are doubtful; see the notes after them.", "structure": {"cell": {"a": 10.411, "b": 12.876, "c": 7.5, "beta": 94.7}, "sites": [["La", "4i", 0.2015, 0, 0.245], ["La", "8j", 0.1384, 0.1564, 0.7672], ["Pd", "2a", 0, 0, 0], ["Cl", "2c", 0, 0, 0.5], ["Cl", "4i", 0.3119, 0, 0.6335], ["Cl", "8j", 0.1248, 0.2181, 0.3625], ["Cl", "8j", 0.1509, 0.356, 0.9455]], "relaxed_in": "r²SCAN+rVV10", "starting_structure": "a guess, made by putting other elements into another crystal's structure, and relaxing or resizing it with learned potentials"}, "values": {"magnetic_order": "ferromagnetic", "kind_of_order_is_decided_in_this_method": false, "net_moment_μB_per_formula_unit": 1.0, "magnetisation_T": 0.023, "site_moments_μB": {"La1": 0.06, "La2": 0.06}, "list_of_orders": [{"order": "parallel spins", "energy_meV_per_magnetic_atom": 0}, {"order": "no moments", "energy_meV_per_magnetic_atom": 9.3}]}, "ground_state": {"method": "r²SCAN+rVV10", "program": "dft", "energy_above_hull_meV_per_atom": 5}, "notes_on_the_results": {"notes": ["By their coarse meshes of k-points, the list's energies can be several meV off.", "The magnetic order is undecided, since a rougher run with opposed spins, which are slight within the atomic spheres, ended near or below parallel spins and wasn't followed up. The values are for the lowest of the other states. The pairs that Cl bridges at over 140° are La–Cl–La at 5.90 Å (180°) and 6.22 Å (180°).", "No state is clearly lower than this one, of those found from 11 collinear starts. The list's distances and energies, per La, are from rougher runs with fewer k-points, on the structure relaxed from parallel spins. With the two compared states relaxed and with the full k-points, the best other state lies 8.8 meV per La higher. One rougher run, whose opposed spins are slight within the atomic spheres, ended 0.6 meV per La above parallel spins, and isn't counted among the other states. So parallel spins may lead by less or not at all.", "In r²SCAN+rVV10, a gap as narrow as this crystal's is often half the real one, or less."]}}